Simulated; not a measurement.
{"formula": "CaTa2O(P4O13)(P2O7)", "space_group": "C2/m", "property": "orbital make-up of the electronic states", "method": {"name": "r²SCAN, with Löwdin's projections of the states", "program": "our DFT code", "known_error": "In our tests on 61 crystals, our DFT code and VASP agreed within 0.05 eV on a centre and 1 point on a share nine times in ten, but another choice of orbitals often changes a share by 10 to 60% of itself, and typically moves a centre by 0.1 eV, or by 0.3 for an early metal's d and 0.7 for a metal's p."}, "notes": ["Our DFT code projects the states on free atoms' orbitals, made orthogonal by Löwdin's method, and our own script averages over energy, so counts and shares are approximate.", "A shell's centre is the mean energy of the middle 80% of its filled states, over all its element's atoms, and its marks are the means around their 10% and 90% points. Its count includes its share of the bonds, so a formally empty shell has one too.", "What a shell has below the lowest energy that is counted, as in the 2s bands of N, O and F, is left out, so its count can be short.", "Energies are from the valence-band top, and states are counted down to −12 eV. A shell may have gaps between its marks, so its centre is a mean and needn't be a level. Weight in a distant band can pull a mark far out, and the centre too.", "The shares of the highest filled and the lowest empty state are means over any states that are degenerate with them. Those within 0.3 eV can differ, since a flatter band nearby can outweigh that state.", "The rest of the states lies in shells that aren't named, such as most elements' outer s, or in no orbital, as between the atoms. Most metals' empty p shells aren't projected on, so their neighbours' counts and shares take in part of that weight.", "The empty d shell of Ca is projected on for the shares, and not for the counts.", "The d shell of Ca is wide enough to take in part of the neighbours' states, so its weight in the filled states can be too high.", "These states are calculated without spin–orbit coupling, which would split Ta 5d.", "The remaining notes are on the crystal's structure and ground state.", "In a wide-gap oxide of Ti, V, Nb, Ta, Mo or W, the gap in r²SCAN is typically 0 to 15% below the measured edge of absorption, by our tests."], "values": {"filled_shells": {"Ta 5d": {"electrons_per_atom": 2.4, "centre_eV": -4.34, "lower_mark_eV": -8.1, "upper_mark_eV": -1.3}, "P 3p": {"electrons_per_atom": 1.1, "centre_eV": -5.59, "lower_mark_eV": -9.6, "upper_mark_eV": -1.8}, "O 2p": {"electrons_per_atom": 5.0, "centre_eV": -2.93, "lower_mark_eV": -7.2, "upper_mark_eV": -0.5}}, "shares_within_0.3_eV_of_the_valence_band_top_percent": {"O 2p": 97, "P 3p": 1, "Ta 5d": 1, "the rest": 2}, "shares_within_0.3_eV_of_the_conduction_band_bottom_percent": {"Ta 5d": 72, "O 2p": 15, "P 3p": 6, "the rest": 7}, "shares_of_the_highest_filled_state_percent": {"O 2p": 97, "P 3p": 1, "Ta 5d": 1, "the rest": 1}, "shares_of_the_lowest_empty_state_percent": {"Ta 5d": 72, "O 2p": 13, "P 3p": 7, "the rest": 8}}, "structure": {"cell": {"a": 13.312, "b": 10.642, "c": 12.413, "beta": 96.08}, "sites": [["Ca", "4i", 0.2248, 0, 0.6334], ["Ta", "4g", 0, 0.2444, 0], ["Ta", "4i", 0.2867, 0, 0.3209], ["P", "4i", 0.1403, 0, 0.9088], ["P", "4i", 0.3434, 0, 0.043], ["P", "8j", 0.0597, 0.2644, 0.6027], ["P", "8j", 0.1108, 0.2399, 0.267], ["O", "4h", 0, 0.3321, 0.5], ["O", "4i", 0.1265, 0, 0.7896], ["O", "4i", 0.2595, 0, 0.9428], ["O", "4i", 0.2779, 0, 0.4601], ["O", "4i", 0.2974, 0, 0.1463], ["O", "8j", 0.0245, 0.1956, 0.3385], ["O", "8j", 0.0573, 0.2386, 0.1497], ["O", "8j", 0.0943, 0.3815, 0.9722], ["O", "8j", 0.0988, 0.1161, 0.9647], ["O", "8j", 0.1014, 0.3701, 0.6764], ["O", "8j", 0.1306, 0.1702, 0.5689], ["O", "8j", 0.1518, 0.364, 0.2991], ["O", "8j", 0.185, 0.1312, 0.2774]], "relaxed_in": "r²SCAN", "starting_structure": "a guess, made by putting other elements into another crystal's structure, and relaxing or resizing it with learned potentials"}, "ground_state": {"method": "r²SCAN", "program": "our DFT code", "energy_above_hull_meV_per_atom": 0, "magnetic_order": "none"}, "run_times": {"this_property": ["Our DFT code, r²SCAN single point with density of states, 2 runs (60 atoms, 3×3×3 k-mesh, 245-point k-mesh for the density of states): 2.6 to 3.1 min each on 16 vCPUs (AMD EPYC).", "Of these, the runs added for the analysis of the shells (methods run: r²SCAN) used 49 vCPU-minutes.", "Of these, the runs added for the analysis of the band edges (methods run: r²SCAN) used 42 vCPU-minutes.", "A calculation may also rest on runs that weren't added for it."]}}